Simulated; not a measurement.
{"subject": "Diffusion of N along the Σ9 (221)[1-10] symmetric tilt boundary of Rh (fcc)", "series": ["Solutes and the host's own atoms diffusing along the Σ9 (221)[1-10] symmetric tilt boundary of Rh (fcc), in which the moving element changes", "Diffusion of N along grain boundaries of Rh (fcc), in which the boundary changes", "Diffusion of N along the Σ9 (221)[1-10] symmetric tilt boundary of metals, in which the host changes"], "method": "Plane-wave PAW r²SCAN, at a cutoff of 510 eV, with no spin–orbit coupling, zero-point energy, tunnelling or entropy. The periodic cell has 152 sites and one defect, 9.7 Å from its images. Its size is fixed, as are the atoms at its second boundary, 12.3 Å away. The perfect crystal's cell has 108 sites, and meshes that are about as dense. A learned potential proposed the defect's forms and the hops between them, some of several atoms at once, within about 4.5 Å of the boundary. An optimiser of ours then relaxed on r²SCAN's forces the forms that might be lowest, and the forms and saddles of the lowest routes, aiming at 0.03 eV/Å, on 4 k-points and with a Gaussian smearing of 0.25 eV. Those runs had no spin. For some lesser hop it found only a path that stays under the route's top, and no saddle. Hops in which atoms pass from site to site in a ring round the cell were left out. Each relaxed hop was traced from end to end, in steps that move no atom by more than about 1 Å, so a short one may have no points but its ends and its top. No frequencies were calculated. Each energy is a single point on 28 k-points, with a search for lower electronic states, extrapolated from a smearing of 0.15 eV. There the program solves a few k-points and interpolates to the rest, and the search's trials take a coarser mesh. The other methods are such single points on r²SCAN's deciding structures, on 28 k-points, scaled to their own volume of Rh: PBEsol (480 eV, lengths × 0.9943) and RPBE (480 eV, lengths × 1.0142). Lengths, charges and moments are r²SCAN's. A route is a chain of hops that carries N on without end, at least partly along the named direction, and its migration barrier is its highest point over that defect's lowest form. Each activation energy counts from the lowest state in its own cell, so where the boundary binds the mover it can have a higher one than the crystal and still carry more. An activation energy adds the cost of forming that defect from the lowest state of N in the same cell, with the host's atoms taken from or given to the perfect crystal. N was made to travel only as an interstitial.", "known_errors": "In random cases without a gap, a second search, twice as hard and on another potential, changed the easiest direction's value by 0.03 eV on average (2% of the mean value), and by over 0.1 eV in 4 of 32, and the other direction's by 0.02 eV on average (1% of the mean value), and by over 0.1 eV in 3 of 32. In tests, mostly of metals' grain boundaries, a new search in a cell of about twice the area changed the easiest direction's value by 0.15 eV on average (8% of the mean value), and by over 0.1 eV in 7 of 12, and the other direction's by 0.13 eV on average (6% of the mean value), and by over 0.1 eV in 3 of 11. One ordered boundary or interface at 0 K isn't a real one, which is more disordered and has many routes.", "lab_check": "This sort missed its lab check, of activation energies in metals. Differences between guests in one metal were off by 0.41 eV, or 148% of their measured size. Differences between metals' self-diffusion were off by 0.50 eV, or 54% of their measured size. Most guests' measurements are of the triple product, which includes segregation, and were compared with the route's top over the guest in the perfect crystal. The median of three of our higher-energy boundaries stood for a polycrystal. Each was taken in its easiest direction, though a real polycrystal needs the harder ones too.", "clean_boundary": {"method": "r²SCAN", "crystal": "fcc", "sigma": 9, "disorientation_deg": 38.94, "energy_J_m2": 1.179, "excess_volume_A": 0.27, "work_of_separation_J_m2": 3.84, "roomiest_hole_radius_A": 2.08, "roomiest_hole_radius_in_the_bulk_A": 1.9, "repeat_in_coincidence_cells": 1, "found_by": "A search of 1,850 trials on interatomic potentials, ranked by the learned PET-MAD, varied the grains' slide, the boundary's number of atoms and its repeat, at the crystal's composition. r²SCAN relaxed the lowest candidates, and this is the lowest of those that ended soundly, or the simplest that ties with it."}, "in_the_perfect_crystal": [{"defect": "N on a site", "searched": {"PET-MAD": {"starts": 5, "forms": 2}, "r²SCAN": {"forms": 2}}, "forms": [{"form": "A", "N": {"neighbours_A": {"Rh": [1.96, 1.97, 1.97, 1.97, 1.97]}, "next_atom_beyond_those_A": 3.33, "Voronoi_volume_A3": 10.8, "from_the_nearest_Rh_site_A": 1.89, "Bader_charge_e": -0.85}, "over_the_lowest_form_eV": {"r²SCAN": 0.0}}], "lowest_form_over_the_lowest_state_of_N_here_eV": {"r²SCAN": 0.94, "PBEsol": 1.16, "RPBE": 0.86}}, {"defect": "N as an interstitial", "searched": {"PET-MAD": {"starts": 23, "forms": 2, "paths": 8}, "r²SCAN": {"forms": 2, "paths": 1}}, "forms": [{"form": "A", "N": {"neighbours_A": {"Rh": [2.0, 2.0, 2.0, 2.0, 2.0, 2.0]}, "next_atom_beyond_those_A": 3.35, "Voronoi_volume_A3": 8.0, "Bader_charge_e": -0.91}, "over_the_lowest_form_eV": {"r²SCAN": 0.0}}, {"form": "B", "N": {"neighbours_A": {"Rh": [1.86, 1.86, 1.86, 1.86]}, "next_atom_beyond_those_A": 3.18, "Voronoi_volume_A3": 9.7, "Bader_charge_e": -0.79}, "over_the_lowest_form_eV": {"r²SCAN": 0.11}}], "lowest_form_over_the_lowest_state_of_N_here_eV": {"r²SCAN": 0.0, "PBEsol": 0.0, "RPBE": 0.0}, "main_hops": [{"hop": 1, "between_forms": ["A", "B"], "atoms_that_move_A": [["N", 1.64]], "N_at_the_top": {"neighbours_A": {"Rh": [1.82, 1.82, 1.82]}, "next_atom_beyond_those_A": 2.45, "Voronoi_volume_A3": 9.1, "Bader_charge_e": -0.81}, "top_over_its_two_ends_eV": {"r²SCAN": [1.24, 1.13]}, "top_over_the_lowest_form_eV": {"r²SCAN": 1.24}}], "lowest_route_in_any_direction": {"hops_in_a_repeat": 2, "repeat_A": 2.69, "highest_hop": 1, "migration_barrier_eV": {"r²SCAN": 1.24, "PBEsol": 1.4, "RPBE": 1.13}}}], "at_the_boundary": [{"defect": "N on a site", "searched": {"PET-MAD": {"starts": 23, "forms": 12}, "r²SCAN": {"forms": 5}}, "forms": [{"form": "A", "N": {"height_A": 0.99, "neighbours_A": {"Rh": [1.91, 1.94, 1.94, 1.98]}, "next_atom_beyond_those_A": 3.06, "Voronoi_volume_A3": 12.2, "from_the_nearest_Rh_site_A": 1.84, "Bader_charge_e": -0.78}, "over_the_lowest_form_eV": {"r²SCAN": 0.0}}], "lowest_form_over_the_lowest_state_of_N_here_eV": {"r²SCAN": 0.66, "PBEsol": 0.81, "RPBE": 0.59}}, {"defect": "N as an interstitial", "searched": {"PET-MAD": {"starts": 71, "forms": 22, "paths": 280}, "r²SCAN": {"forms": 7, "paths": 8, "further_tops_looked_at": 13}}, "forms": [{"form": "A", "N": {"height_A": 0.99, "neighbours_A": {"Rh": [1.99, 1.99, 1.99, 2.01, 2.05]}, "next_atom_beyond_those_A": 3.11, "Voronoi_volume_A3": 10.3, "Bader_charge_e": -0.84}, "over_the_lowest_form_eV": {"r²SCAN": 0.0}}, {"form": "B", "N": {"height_A": 0.48, "neighbours_A": {"Rh": [2.04, 2.1, 2.11, 2.11, 2.16, 2.16]}, "next_atom_beyond_those_A": 2.89, "Voronoi_volume_A3": 9.7, "Bader_charge_e": -0.89}, "over_the_lowest_form_eV": {"r²SCAN": 0.43}}, {"form": "C", "N": {"height_A": 0.36, "neighbours_A": {"Rh": [1.98, 2.01, 2.01, 2.06, 2.06]}, "next_atom_beyond_those_A": 2.8, "Voronoi_volume_A3": 9.8, "Bader_charge_e": -0.86}, "over_the_lowest_form_eV": {"r²SCAN": 0.46}}, {"form": "D", "N": {"height_A": 0.44, "neighbours_A": {"Rh": [1.92, 1.95, 1.95, 1.96, 1.96]}, "next_atom_beyond_those_A": 2.93, "Voronoi_volume_A3": 9.3, "Bader_charge_e": -0.88}, "over_the_lowest_form_eV": {"r²SCAN": 0.52}}, {"form": "E", "N": {"height_A": 1.97, "neighbours_A": {"Rh": [1.87, 1.89, 1.89, 1.91]}, "next_atom_beyond_those_A": 2.66, "Voronoi_volume_A3": 9.8, "Bader_charge_e": -0.79}, "over_the_lowest_form_eV": {"r²SCAN": 0.59}}, {"form": "F", "N": {"height_A": 2.26, "neighbours_A": {"Rh": [2.0, 2.01, 2.02, 2.03, 2.03, 2.03]}, "next_atom_beyond_those_A": 3.24, "Voronoi_volume_A3": 8.2, "Bader_charge_e": -0.89}, "over_the_lowest_form_eV": {"r²SCAN": 0.9}}], "lowest_form_over_the_lowest_state_of_N_here_eV": {"r²SCAN": 0.0, "PBEsol": 0.0, "RPBE": 0.0}, "main_hops": [{"hop": 1, "between_forms": ["A", "B"], "atoms_that_move_A": [["N", 1.58]], "N_at_the_top": {"height_A": 0.66, "neighbours_A": {"Rh": [1.92, 1.94, 1.97, 2.28, 2.35]}, "next_atom_beyond_those_A": 2.75, "Voronoi_volume_A3": 10.4, "Bader_charge_e": -0.82}, "top_over_its_two_ends_eV": {"r²SCAN": [0.67, 0.25]}, "top_over_the_lowest_form_eV": {"r²SCAN": 0.67}}, {"hop": 2, "between_forms": ["C", "B"], "atoms_that_move_A": [["N", 1.09]], "N_at_the_top": {"height_A": 0.3, "neighbours_A": {"Rh": [1.99, 1.99, 2.02]}, "next_atom_beyond_those_A": 2.32, "Voronoi_volume_A3": 10.1, "Bader_charge_e": -0.85}, "top_over_its_two_ends_eV": {"r²SCAN": [0.23, 0.26]}, "top_over_the_lowest_form_eV": {"r²SCAN": 0.69}}, {"hop": 3, "between_forms": ["C", "D"], "atoms_that_move_A": [["N", 0.96]], "N_at_the_top": {"height_A": 0.01, "neighbours_A": {"Rh": [1.95, 1.95, 1.99, 1.99, 2.27, 2.35]}, "next_atom_beyond_those_A": 3.09, "Voronoi_volume_A3": 9.5, "Bader_charge_e": -0.89}, "top_over_its_two_ends_eV": {"r²SCAN": [0.38, 0.32]}, "top_over_the_lowest_form_eV": {"r²SCAN": 0.83}}, {"hop": 4, "between_forms": ["E", "F"], "atoms_that_move_A": [["N", 1.66]], "N_at_the_top": {"height_A": 1.85, "neighbours_A": {"Rh": [1.86, 1.89, 1.91]}, "next_atom_beyond_those_A": 2.32, "Voronoi_volume_A3": 9.6, "Bader_charge_e": -0.82}, "top_over_its_two_ends_eV": {"r²SCAN": [0.73, 0.42]}, "top_over_the_lowest_form_eV": {"r²SCAN": 1.32}}, {"hop": 5, "between_forms": ["B", "E"], "atoms_that_move_A": [["N", 2.54]], "N_at_the_top": {"height_A": 0.94, "neighbours_A": {"Rh": [1.81, 1.81, 1.83]}, "next_atom_beyond_those_A": 2.39, "Voronoi_volume_A3": 10.5, "Bader_charge_e": -0.79}, "top_over_its_two_ends_eV": {"r²SCAN": [1.11, 0.95]}, "top_over_the_lowest_form_eV": {"r²SCAN": 1.54}}], "lowest_route_along_[1-10]": {"hops_in_a_repeat": 2, "repeat_A": {"[1-10]": 2.69, "[11-4]": 0.0}, "highest_hop": 1, "migration_barrier_eV": {"r²SCAN": 0.67, "PBEsol": 0.65, "RPBE": 0.62}}, "lowest_route_along_[11-4]": {"hops_in_a_repeat": 10, "repeat_A": {"[1-10]": 2.69, "[11-4]": 8.06}, "highest_hop": 5, "migration_barrier_eV": {"r²SCAN": 1.54, "PBEsol": 1.74, "RPBE": 1.36}}}], "result": {"in the perfect crystal": {"carried_in_r²SCAN_by": "N as an interstitial", "activation_energy_eV": {"r²SCAN": 1.24, "PBEsol": 1.4, "RPBE": 1.13}}, "along [1-10]": {"carried_in_r²SCAN_by": "N as an interstitial", "activation_energy_eV": {"r²SCAN": 0.67, "PBEsol": 0.65, "RPBE": 0.62}}, "along [11-4]": {"carried_in_r²SCAN_by": "N as an interstitial", "activation_energy_eV": {"r²SCAN": 1.54, "PBEsol": 1.74, "RPBE": 1.36}}, "segregation_energy_eV_negative_if_bound": {"r²SCAN": -1.09, "PBEsol": -1.09, "RPBE": -0.94}, "easiest_top_over_the_lowest_state_in_the_perfect_crystal_eV": {"r²SCAN": -0.41, "PBEsol": -0.44, "RPBE": -0.32}, "easiest_direction_less_the_perfect_crystal_eV": {"r²SCAN": -0.56, "PBEsol": -0.75, "RPBE": -0.51}, "agreement": "The methods agree on the sign. In r²SCAN, PBEsol and RPBE the activation energy is lower along the boundary. They span 0.24 eV, or 32% of the largest.", "with_the_segregation_energy_counted": {"about": "That difference plus the segregation energy is the change in the activation energy of the flux of N, while it's dilute and in equilibrium with the perfect crystal. A strongly bound one soon fills its sites, and then gains less.", "easiest_direction_less_the_perfect_crystal_eV": {"r²SCAN": -1.65, "PBEsol": -1.84, "RPBE": -1.45}, "agreement": "The methods agree on the sign. In r²SCAN, PBEsol and RPBE that flux has a lower activation energy along the boundary. They span 0.39 eV, or 21% of the largest."}, "log10_rates": {"about": "The common logarithm of (kT/h) exp(−E/kT), per second, with that activation energy as E. The prefactor is assumed, and entropies and correlation are left out, so it may be off by a few powers of ten.", "at_100_C": {"easiest direction": {"r²SCAN": 3.8, "PBEsol": 4.1, "RPBE": 4.5, "spread": 0.7}, "perfect crystal": {"r²SCAN": -3.9, "PBEsol": -6.0, "RPBE": -2.4, "spread": 3.6}}, "at_400_C": {"easiest direction": {"r²SCAN": 8.1, "PBEsol": 8.3, "RPBE": 8.5, "spread": 0.4}, "perfect crystal": {"r²SCAN": 3.9, "PBEsol": 2.7, "RPBE": 4.7, "spread": 2.0}}}}, "structures": {"of": "N as an interstitial, at the boundary, relaxed in r²SCAN", "cell_A": [[5.3749, 8.0623, 0.0], [-5.3749, 8.0623, 0.0], [0.0, 0.0, 24.6096]], "boundary_at_z_A": 12.3, "symbols": "Rh Rh Rh Rh Rh Rh Rh Rh Rh Rh Rh Rh Rh Rh Rh Rh Rh Rh Rh Rh Rh Rh Rh Rh Rh Rh Rh Rh Rh Rh Rh Rh Rh Rh Rh Rh Rh Rh Rh Rh Rh Rh Rh Rh Rh Rh Rh Rh Rh Rh Rh Rh Rh Rh Rh Rh Rh Rh Rh Rh Rh Rh Rh Rh Rh Rh Rh Rh Rh Rh Rh Rh Rh Rh Rh Rh Rh Rh Rh Rh Rh Rh Rh Rh Rh Rh Rh Rh Rh Rh Rh Rh Rh Rh Rh Rh Rh Rh Rh Rh Rh Rh Rh Rh Rh Rh Rh Rh Rh Rh Rh Rh Rh Rh Rh Rh Rh Rh Rh Rh Rh Rh Rh Rh Rh Rh Rh Rh Rh Rh Rh Rh Rh Rh Rh Rh Rh Rh Rh Rh Rh Rh Rh Rh Rh Rh Rh Rh Rh Rh Rh Rh N", "lowest_form_A": [[-2.02, 10.11, 0.55], [-0.67, 12.27, 1.1], [-2.02, 14.61, 1.68], [-0.67, 10.58, 22.92], [-2.02, 8.24, 23.51], [-0.67, 14.14, 24.06], [0.67, 2.05, 0.55], [2.02, 4.21, 1.1], [0.67, 6.54, 1.68], [2.02, 2.51, 22.92], [0.67, 0.18, 23.51], [2.02, 6.08, 24.06], [0.67, 10.11, 0.55], [2.02, 12.27, 1.1], [0.67, 14.61, 1.68], [2.02, 10.58, 22.92], [0.67, 8.24, 23.51], [2.02, 14.14, 24.06], [3.36, 10.11, 0.55], [4.7, 12.27, 1.1], [3.36, 14.61, 1.68], [4.7, 10.58, 22.92], [3.36, 8.24, 23.51], [4.7, 14.14, 24.06], [-0.67, 8.73, 2.36], [-2.02, 10.98, 3.01], [-0.67, 13.23, 3.6], [-2.02, 15.46, 4.24], [-0.67, 9.64, 4.89], [-2.02, 11.89, 5.51], [-0.67, 14.12, 6.14], [-2.02, 8.27, 6.78], [-0.67, 10.53, 7.39], [-2.02, 12.78, 8.04], [-0.67, 15.01, 8.68], [-2.02, 9.19, 9.29], [-0.67, 11.44, 9.92], [-2.02, 13.63, 10.59], [-0.68, 15.96, 11.2], [-1.99, 10.1, 11.73], [-0.7, 14.03, 12.82], [-2.02, 11.9, 13.44], [-0.64, 9.59, 13.98], [-2.03, 15.44, 14.66], [-0.67, 13.2, 15.33], [-2.01, 10.95, 15.94], [-0.68, 8.72, 16.55], [-2.02, 14.55, 17.22], [-0.67, 12.29, 17.84], [-2.01, 10.07, 18.47], [-0.67, 15.92, 19.1], [-2.02, 13.66, 19.71], [-0.67, 11.41, 20.37], [-2.02, 9.19, 21.0], [-0.67, 15.01, 21.6], [-2.02, 12.76, 22.25], [2.02, 0.67, 2.36], [0.67, 2.92, 3.01], [2.02, 5.17, 3.6], [0.67, 7.39, 4.24], [2.02, 1.57, 4.9], [0.67, 3.83, 5.51], [2.02, 6.05, 6.14], [0.67, 0.21, 6.78], [2.02, 2.47, 7.39], [0.67, 4.72, 8.04], [2.02, 6.94, 8.68], [0.67, 1.13, 9.29], [2.02, 3.38, 9.92], [0.68, 5.57, 10.59], [2.02, 7.89, 11.2], [0.64, 2.04, 11.73], [2.01, 6.0, 12.84], [0.68, 3.84, 13.44], [2.01, 1.59, 14.01], [0.68, 7.38, 14.66], [2.02, 5.14, 15.33], [0.67, 2.89, 15.94], [2.01, 0.67, 16.6], [0.67, 6.49, 17.22], [2.01, 4.23, 17.83], [0.67, 2.01, 18.47], [2.02, 7.85, 19.1], [0.67, 5.59, 19.71], [2.01, 3.36, 20.37], [0.67, 1.13, 21.0], [2.01, 6.95, 21.6], [0.67, 4.7, 22.25], [2.02, 8.73, 2.36], [0.67, 10.98, 3.01], [2.02, 13.23, 3.6], [0.67, 15.46, 4.24], [2.01, 9.64, 4.89], [0.67, 11.89, 5.51], [2.02, 14.12, 6.13], [0.67, 8.28, 6.77], [2.02, 10.54, 7.39], [0.67, 12.78, 8.04], [2.02, 15.01, 8.69], [0.67, 9.19, 9.28], [2.02, 11.44, 9.92], [0.66, 13.63, 10.58], [2.02, 15.98, 11.25], [0.68, 10.06, 11.74], [2.01, 13.92, 12.78], [0.65, 11.87, 13.45], [2.01, 9.56, 13.98], [0.63, 15.44, 14.65], [2.01, 13.15, 15.36], [0.67, 10.94, 15.94], [2.02, 8.72, 16.56], [0.68, 14.54, 17.22], [2.01, 12.28, 17.84], [0.67, 10.06, 18.46], [2.02, 15.91, 19.1], [0.67, 13.65, 19.72], [2.01, 11.41, 20.37], [0.67, 9.19, 21.0], [2.01, 15.01, 21.6], [0.67, 12.76, 22.25], [4.7, 8.73, 2.36], [3.36, 10.98, 3.01], [4.7, 13.23, 3.6], [3.36, 15.46, 4.24], [4.7, 9.64, 4.89], [3.36, 11.89, 5.51], [4.7, 14.12, 6.14], [3.36, 8.28, 6.77], [4.7, 10.53, 7.39], [3.36, 12.78, 8.04], [4.7, 15.01, 8.68], [3.36, 9.19, 9.28], [4.7, 11.44, 9.92], [3.37, 13.63, 10.58], [4.72, 15.96, 11.2], [3.35, 10.06, 11.74], [4.72, 14.03, 12.82], [3.38, 11.87, 13.45], [4.67, 9.59, 13.98], [3.4, 15.44, 14.65], [4.7, 13.2, 15.33], [3.36, 10.94, 15.94], [4.71, 8.72, 16.55], [3.35, 14.54, 17.22], [4.7, 12.3, 17.84], [3.36, 10.06, 18.46], [4.7, 15.92, 19.1], [3.36, 13.65, 19.72], [4.7, 11.41, 20.37], [3.36, 9.19, 21.0], [4.7, 15.01, 21.6], [3.36, 12.76, 22.25], [-3.36, 7.8, 13.29]], "top_of_the_easiest_route_A": [[-2.02, 10.11, 0.55], [-0.67, 12.27, 1.1], [-2.02, 14.61, 1.68], [-0.67, 10.58, 22.92], [-2.02, 8.24, 23.51], [-0.67, 14.14, 24.06], [0.67, 2.05, 0.55], [2.02, 4.21, 1.1], [0.67, 6.54, 1.68], [2.02, 2.51, 22.92], [0.67, 0.18, 23.51], [2.02, 6.08, 24.06], [0.67, 10.11, 0.55], [2.02, 12.27, 1.1], [0.67, 14.61, 1.68], [2.02, 10.58, 22.92], [0.67, 8.24, 23.51], [2.02, 14.14, 24.06], [3.36, 10.11, 0.55], [4.7, 12.27, 1.1], [3.36, 14.61, 1.68], [4.7, 10.58, 22.92], [3.36, 8.24, 23.51], [4.7, 14.14, 24.06], [-0.67, 8.73, 2.36], [-2.01, 10.98, 3.01], [-0.67, 13.22, 3.6], [-2.01, 15.45, 4.24], [-0.67, 9.62, 4.89], [-2.01, 11.88, 5.51], [-0.67, 14.1, 6.14], [-2.01, 8.26, 6.77], [-0.66, 10.52, 7.39], [-2.01, 12.76, 8.05], [-0.66, 14.98, 8.68], [-2.0, 9.17, 9.26], [-0.67, 11.41, 9.95], [-2.01, 13.6, 10.62], [-0.68, 15.94, 11.19], [-1.98, 10.04, 11.77], [-0.68, 14.08, 12.85], [-2.01, 11.94, 13.41], [-0.62, 9.65, 14.04], [-2.02, 15.47, 14.67], [-0.68, 13.21, 15.32], [-2.03, 10.98, 15.94], [-0.68, 8.74, 16.55], [-2.02, 14.56, 17.22], [-0.68, 12.31, 17.84], [-2.02, 10.09, 18.47], [-0.68, 15.93, 19.1], [-2.02, 13.67, 19.71], [-0.68, 11.43, 20.37], [-2.02, 9.2, 21.0], [-0.67, 15.02, 21.6], [-2.02, 12.76, 22.25], [2.02, 0.67, 2.36], [0.67, 2.92, 3.01], [2.02, 5.16, 3.6], [0.68, 7.38, 4.24], [2.02, 1.56, 4.89], [0.68, 3.82, 5.51], [2.02, 6.04, 6.14], [0.68, 0.2, 6.77], [2.02, 2.46, 7.39], [0.68, 4.69, 8.04], [2.03, 6.92, 8.68], [0.68, 1.11, 9.27], [2.03, 3.35, 9.93], [0.68, 5.53, 10.6], [2.03, 7.88, 11.18], [0.65, 2.01, 11.73], [2.01, 6.02, 12.84], [0.67, 3.85, 13.43], [1.97, 1.58, 14.03], [0.69, 7.4, 14.67], [2.01, 5.15, 15.32], [0.65, 2.91, 15.94], [2.0, 0.68, 16.6], [0.66, 6.5, 17.21], [2.0, 4.25, 17.83], [0.66, 2.03, 18.46], [2.01, 7.86, 19.1], [0.67, 5.61, 19.71], [2.01, 3.36, 20.37], [0.67, 1.14, 21.0], [2.01, 6.95, 21.6], [0.67, 4.7, 22.25], [2.02, 8.73, 2.36], [0.67, 10.98, 3.01], [2.02, 13.23, 3.6], [0.67, 15.45, 4.24], [2.02, 9.62, 4.89], [0.68, 11.88, 5.51], [2.02, 14.1, 6.12], [0.68, 8.26, 6.77], [2.02, 10.52, 7.39], [0.68, 12.76, 8.05], [2.02, 14.98, 8.66], [0.69, 9.17, 9.27], [2.02, 11.42, 9.93], [0.68, 13.61, 10.6], [2.01, 15.93, 11.14], [0.69, 10.03, 11.75], [1.99, 14.04, 12.85], [0.66, 11.91, 13.41], [2.02, 9.6, 13.99], [0.62, 15.44, 14.72], [2.01, 13.2, 15.35], [0.67, 10.98, 15.94], [2.01, 8.74, 16.56], [0.66, 14.56, 17.23], [2.01, 12.3, 17.84], [0.67, 10.08, 18.46], [2.01, 15.92, 19.1], [0.67, 13.66, 19.72], [2.01, 11.42, 20.38], [0.67, 9.2, 21.0], [2.01, 15.02, 21.6], [0.67, 12.76, 22.25], [4.7, 8.73, 2.36], [3.36, 10.98, 3.01], [4.71, 13.22, 3.6], [3.36, 15.45, 4.24], [4.71, 9.62, 4.89], [3.36, 11.88, 5.51], [4.71, 14.1, 6.14], [3.36, 8.26, 6.77], [4.71, 10.52, 7.38], [3.37, 12.76, 8.05], [4.71, 14.98, 8.67], [3.37, 9.17, 9.28], [4.71, 11.42, 9.92], [3.37, 13.6, 10.6], [4.76, 15.91, 11.14], [3.36, 10.04, 11.75], [4.73, 14.04, 12.83], [3.36, 11.91, 13.42], [4.68, 9.6, 14.0], [3.39, 15.48, 14.61], [4.7, 13.23, 15.32], [3.36, 10.97, 15.94], [4.69, 8.74, 16.56], [3.35, 14.57, 17.21], [4.68, 12.32, 17.85], [3.35, 10.09, 18.47], [4.7, 15.92, 19.09], [3.36, 13.67, 19.73], [4.7, 11.42, 20.37], [3.36, 9.2, 21.0], [4.7, 15.02, 21.6], [3.36, 12.76, 22.25], [-2.78, 8.17, 12.97]]}, "run_times": ["search for forms and paths on the learned potential PET-MAD, 18 runs (108 to 153 atoms): 1 to 2,432 s each on 8 vCPUs (AMD EPYC, AMD EPYC 9755, Intel Xeon).", "search for forms and paths on the learned potential PET-MAD, 3 runs (108 to 153 atoms): 20 to 1,898 s each on 16 vCPUs (AMD EPYC 9755, Intel Xeon, Intel Xeon 6975P-C).", "r²SCAN relaxations of forms, paths and saddles in the DFT code, 26 runs (152 to 153 atoms): 96 to 7,843 s each on 16 vCPUs (AMD EPYC, Intel Xeon).", "force constants on the learned potential PET-MAD, from which DFT's optimiser starts, 3 runs (108 to 152 atoms): 39 to 69 s each on 8 vCPUs (AMD EPYC 9755).", "r²SCAN relaxations of forms, paths and saddles in the DFT code, 3 runs (108 to 152 atoms): 13 to 15 s each on one H100.", "r²SCAN single point, with a search for lower electronic states, in the DFT code, 17 runs (108 to 153 atoms): 38 to 79 s each on one H100.", "PBEsol stresses of the perfect crystal, for its lattice, in the DFT code (1 atoms): 6 s on 16 vCPUs (AMD EPYC).", "PBEsol single point, with a search for lower electronic states, in the DFT code, 5 runs (108 to 153 atoms): 25 to 36 s each on one H100.", "RPBE stresses of the perfect crystal, for its lattice, in the DFT code (1 atoms): 5 s on 16 vCPUs (AMD EPYC).", "RPBE single point, with a search for lower electronic states, in the DFT code, 5 runs (108 to 153 atoms): 29 to 39 s each on one H100.", "r²SCAN single point, with a search for lower electronic states, in the DFT code (152 atoms): 1,569 s on 16 vCPUs (Intel Xeon).", "PBEsol single point, with a search for lower electronic states, in the DFT code, 3 runs (109 to 152 atoms): 154 to 945 s each on 16 vCPUs (AMD EPYC, Intel Xeon).", "RPBE single point, with a search for lower electronic states, in the DFT code, 3 runs (109 to 152 atoms): 165 to 661 s each on 16 vCPUs (AMD EPYC, Intel Xeon).", "r²SCAN relaxations of forms, paths and saddles in the DFT code, 4 runs (108 to 109 atoms): 277 to 418 s each on 8 vCPUs (AMD EPYC, Intel Xeon).", "PBEsol single point, with a search for lower electronic states, in the DFT code (108 atoms): 21 s on one H200.", "RPBE single point, with a search for lower electronic states, in the DFT code (108 atoms): 22 s on one H200."]}